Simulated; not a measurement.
{"material": "P6₃mc AlN(11-20) on R-3c IrF₃(01-12)", "family": "junctions of semiconductors and insulators", "design": {"substrate": "IrF3", "film": "AlN", "fit": 1}, "method": "One abrupt interface between two stoichiometric slabs in vacuum, at 0 K, with the film strained to the substrate. Indices are on the axes of each space group's standard setting. Each crystal was relaxed beforehand in r²SCAN+rVV10 in VASP. The learned potential PET-MAD ranked its faces and endings, and with D3 chose the arrangement, and but for magnetic metals and some other magnets set the film's thinning and inner displacements and each slab's far face, which DFT holds as they are. r²SCAN+rVV10 in our DFT code (PAW, 480 eV, dipole correction) relaxed up to 6 Å on each side of the interface, and the same atoms of each slab alone, for up to three pairs of endings. The values are those of the pair with the highest work of separation less the cost of its two cuts, which is the potential's less what the bare slabs gain in DFT. Band edges are those of the unstrained bulk crystals in HSE06, plus any spin–orbit shift from r²SCAN in VASP, lined up by the atoms' potentials in each slab's middle, and followed to the interface along any field there.", "check_against_measurements": {"summary": "The valence offsets were compared with published measurements on 103 pairs, whatever face was measured, and the conduction offsets on 40, many of them derived from measured gaps. They were 0.91 and 0.93 eV off (root mean square). Half of the valence offsets were within 0.38 eV, but 19 missed by over 1 eV, and the worst by 3.9 eV. Sorted afterwards, those with a face that is said to be made neutral by a partly filled plane, or with a warning of a field, did no better than predicting no change, and those with a gap of over 6 eV were about 1.2 eV off. The work and the dipole are unchecked. About a fifth of the library was added after this comparison: most of its magnets, ordered alloys and semimetals, every crystal of over 24 atoms, and those with Pr, Nd or a noble gas.", "properties": {"valence offset": {"bar": "missed, with a mean error in a change of 0.92 eV, against a bar of 0.35 and 1.76 for predicting no change", "least_change_taken_as_resolved": "0.95 eV"}, "conduction offset": {"bar": "missed, with a mean error in a change of 0.70 eV, against a bar of 0.35 and 1.42 for predicting no change", "least_change_taken_as_resolved": "0.95 eV"}}}, "known_limit": "Our DFT code often warns that a k-mesh, which is shifted off Γ, lacks the crystal's symmetry. For 107 bulk crystals with that warning, the HSE06 gaps were within 0.1 eV of VASP's. Its effect on the slabs is untested.", "warnings": ["Nothing tests how far the two crystals would react in time, or whether this interface could be grown. Other faces, endings or oxygen contents can give very different values."], "caution": "Some of these results are doubtful; see the notes after them.", "substrate": {"formula": "IrF3", "space_group": "R-3c", "lattice_lengths_A": [4.888, 4.888, 13.604], "face": "(01-12)", "cells_in_the_ending": 1, "outer_planes_before_relaxing": "F, F₂ at 1.2 Å, Ir₂ at 1.8 Å, F₂ at 2.4 Å (the cut goes through a plane of F₂, and leaves it partly filled, with F)", "on_the_relaxed_bare_face": "each element's outermost atom lies at a depth of 0.0 Å for F and 1.7 Å for Ir", "hse06_gap_eV": 3.23, "r2scan_rvv10_gap_without_spin_orbit_coupling_eV": 1.74, "spin_orbit_coupling_included": true, "bare_ionisation_energy_eV": 8.38, "bare_electron_affinity_eV": 5.15}, "film": {"formula": "AlN", "space_group": "P6_3mc", "lattice_lengths_A": [3.102, 3.102, 4.972], "face": "(11-20)", "cells_in_the_ending": 1, "outer_planes_before_relaxing": "Al₂N₂, Al₂N₂ at 1.6 Å", "on_the_relaxed_bare_face": "each element's outermost atom lies at a depth of 0.0 Å for N and 0.2 Å for Al", "note": "The lattice lengths are the unstrained crystal's, and the bare levels the strained film's.", "hse06_gap_eV": 5.64, "r2scan_rvv10_gap_without_spin_orbit_coupling_eV": 4.88, "spin_orbit_coupling_included": false, "bare_ionisation_energy_eV": 6.77, "bare_electron_affinity_eV": 1.13}, "fit": "1 cell of AlN(11-20) on 1 of IrF₃(01-12), with [0001] along [2-1-10], in 26.1 Å² and 96 atoms; the film is strained by −0.6% and −1.7% in the plane and +0.8% along its normal", "values": {"valence_offset_eV": 0.04, "conduction_offset_eV": 2.45, "work_of_separation_J_per_m2": 2.34, "shortest_distance_across_A": 1.8, "interface_dipole_eV": -1.57, "alignment": "between types I and II, as the two valence edges are nearly level"}, "standard_errors": {}, "definitions": {"valence_offset_eV": "The film's valence edge less the substrate's.", "conduction_offset_eV": "The film's conduction edge less the substrate's.", "work_of_separation_J_per_m2": "The energy to part the interface into two relaxed slabs, with the film still strained.", "shortest_distance_across_A": "The shortest distance between an atom of the substrate and one of the film.", "interface_dipole_eV": "How far joining raises the film's levels against the substrate's, from where a common vacuum level puts them."}, "search": ["the learned potential PET-MAD, with D3's dispersion, relaxed 32 placings, and has a work of separation of 2.42 J/m² for this one", "IrF₃ ends, before relaxing and in one cell of its face, in F, F₂ at 1.2 Å, Ir₂ at 1.8 Å, F₂ at 2.4 Å (the cut goes through a plane of F₂, and leaves it partly filled, with F)", "AlN ends, before relaxing and in one cell of its face, in Al₂N₂, Al₂N₂ at 1.6 Å"], "other_endings": [], "bonding": "shortest distance across 1.80 Å (Al–F, the film's atom first); contacts within 1.17 times their covalent radii and 0.7 Å of both atoms' shortest: Al–F 7.7 per nm² at 1.80–2.01 Å, N–Ir 3.8 per nm² at 2.18 Å", "structure": {"cell_A": [[4.888, 0.0, 0.0], [0.0, 5.341, 0.0], [0.0, 0.0, 53.76]], "symbols": "F F F Ir Ir F F F F F F Ir Ir F F F F F F Ir Ir F F F F F F Ir Ir F F F F F F Ir Ir F F F F F F Ir Ir F F F Al Al N N Al Al N N Al Al N N Al Al N N Al Al N N Al Al N N Al Al N N Al Al N N Al Al N N Al Al N N Al Al N N Al Al N N", "substrate_atoms": 48, "positions_from_the_learned_potential_A": [[3.96, 2.57, 7.25], [1.53, 3.2, 8.26], [0.71, 0.54, 8.24], [4.79, 2.25, 8.94], [2.34, 4.91, 8.94], [3.15, 1.31, 9.57], [4.02, 3.98, 9.57], [1.57, 4.66, 10.75], [0.83, 1.97, 10.75], [4.1, 0.01, 11.91], [3.24, 2.68, 11.92], [2.45, 4.41, 12.55], [4.89, 1.74, 12.56], [0.79, 3.47, 13.2], [1.65, 0.8, 13.2], [4.02, 1.52, 14.36], [3.31, 4.19, 14.36], [1.65, 2.24, 15.52], [0.79, 4.91, 15.52], [0.0, 1.3, 16.16], [2.44, 3.97, 16.16], [3.23, 0.36, 16.8], [4.1, 3.03, 16.8], [1.58, 3.75, 17.96], [0.87, 1.08, 17.96], [4.1, 4.48, 19.12], [3.23, 1.81, 19.12], [2.44, 3.54, 19.75], [0.0, 0.87, 19.75], [0.79, 2.6, 20.39], [1.65, 5.27, 20.39], [4.02, 0.65, 21.55], [3.31, 3.32, 21.55], [1.65, 1.37, 22.71], [0.79, 4.04, 22.71], [0.0, 0.43, 23.36], [2.45, 3.1, 23.35], [3.24, 4.83, 23.99], [4.1, 2.16, 23.99], [1.62, 2.85, 25.17], [0.84, 0.15, 25.15], [4.23, 3.65, 26.3], [3.33, 0.92, 26.31], [2.62, 2.7, 26.9], [0.06, 0.01, 27.06], [0.81, 1.84, 27.33], [1.83, 4.46, 27.77], [3.83, 2.76, 28.51], [2.61, 2.78, 46.34], [0.17, 4.25, 46.34], [4.38, 2.61, 46.51], [1.93, 4.42, 46.51], [2.52, 5.31, 45.0], [0.08, 1.73, 45.0], [4.4, 5.29, 44.96], [1.96, 1.74, 44.96], [2.53, 2.63, 43.38], [0.08, 4.4, 43.38], [4.41, 2.61, 43.4], [1.97, 4.42, 43.4], [2.53, 5.3, 41.83], [0.08, 1.74, 41.83], [4.41, 5.29, 41.83], [1.96, 1.74, 41.84], [2.53, 2.62, 40.28], [0.08, 4.41, 40.28], [4.41, 2.62, 40.28], [1.97, 4.41, 40.28], [2.53, 5.29, 38.71], [0.08, 1.74, 38.71], [4.41, 5.29, 38.71], [1.97, 1.74, 38.71], [2.53, 2.62, 37.15], [0.08, 4.41, 37.15], [4.41, 2.62, 37.15], [1.97, 4.41, 37.15], [2.53, 5.29, 35.59], [0.08, 1.74, 35.59], [4.41, 5.29, 35.59], [1.97, 1.74, 35.59], [2.53, 2.63, 34.05], [0.08, 4.41, 34.0], [4.41, 2.63, 34.05], [1.96, 4.41, 34.02], [2.51, 5.29, 32.45], [0.09, 1.74, 32.49], [4.41, 5.29, 32.41], [1.96, 1.73, 32.54], [2.5, 2.58, 30.95], [0.07, 4.41, 30.81], [4.38, 2.65, 30.99], [1.95, 4.36, 30.89], [2.51, 5.32, 29.4], [0.06, 1.73, 29.47], [4.35, 5.32, 29.16], [1.83, 1.6, 29.6]], "relaxed_positions_A": [[3.96, 2.57, 7.25], [1.53, 3.2, 8.26], [0.71, 0.54, 8.24], [4.79, 2.25, 8.94], [2.34, 4.91, 8.94], [3.15, 1.31, 9.57], [4.02, 3.98, 9.57], [1.57, 4.66, 10.75], [0.83, 1.97, 10.75], [4.1, 0.01, 11.91], [3.24, 2.68, 11.92], [2.45, 4.41, 12.55], [4.89, 1.74, 12.56], [0.79, 3.47, 13.2], [1.65, 0.8, 13.2], [4.02, 1.52, 14.36], [3.31, 4.19, 14.36], [1.65, 2.24, 15.52], [0.79, 4.91, 15.52], [0.0, 1.3, 16.16], [2.44, 3.97, 16.16], [3.23, 0.36, 16.8], [4.1, 3.03, 16.8], [1.58, 3.75, 17.96], [0.87, 1.08, 17.96], [4.1, 4.48, 19.12], [3.23, 1.81, 19.12], [2.44, 3.54, 19.75], [0.0, 0.87, 19.75], [0.79, 2.6, 20.39], [1.65, 5.27, 20.39], [4.02, 0.65, 21.55], [3.31, 3.32, 21.55], [1.65, 1.37, 22.71], [0.79, 4.04, 22.71], [0.0, 0.43, 23.35], [2.45, 3.1, 23.35], [3.23, 4.83, 23.98], [4.1, 2.17, 23.99], [1.61, 2.86, 25.15], [0.86, 0.18, 25.15], [4.22, 3.69, 26.27], [3.35, 0.94, 26.29], [2.63, 2.71, 26.88], [0.07, 0.03, 27.07], [0.83, 1.86, 27.26], [1.83, 4.47, 27.74], [3.85, 2.76, 28.45], [2.58, 2.79, 46.36], [0.13, 4.26, 46.36], [4.34, 2.62, 46.53], [1.9, 4.43, 46.53], [2.48, 5.32, 45.02], [0.04, 1.74, 45.02], [4.36, 5.3, 44.98], [1.92, 1.76, 44.98], [2.49, 2.64, 43.4], [0.05, 4.41, 43.4], [4.38, 2.62, 43.42], [1.93, 4.43, 43.42], [2.49, 5.31, 41.86], [0.05, 1.75, 41.86], [4.37, 5.3, 41.86], [1.93, 1.75, 41.86], [2.49, 2.63, 40.3], [0.05, 4.42, 40.3], [4.37, 2.63, 40.3], [1.93, 4.42, 40.3], [2.49, 5.31, 38.73], [0.05, 1.75, 38.73], [4.37, 5.3, 38.73], [1.93, 1.75, 38.74], [2.49, 2.63, 37.17], [0.05, 4.42, 37.17], [4.37, 2.63, 37.17], [1.93, 4.42, 37.17], [2.49, 5.31, 35.61], [0.05, 1.75, 35.61], [4.37, 5.3, 35.61], [1.93, 1.75, 35.61], [2.49, 2.64, 34.06], [0.04, 4.42, 34.02], [4.37, 2.64, 34.06], [1.93, 4.43, 34.04], [2.48, 5.3, 32.47], [0.05, 1.76, 32.51], [4.37, 5.3, 32.42], [1.93, 1.74, 32.54], [2.47, 2.6, 30.95], [0.05, 4.41, 30.83], [4.34, 2.66, 30.99], [1.93, 4.39, 30.89], [2.49, 5.35, 29.42], [0.04, 1.74, 29.49], [4.33, 5.34, 29.15], [1.81, 1.64, 29.56]], "largest_force_eV_per_A": 0.042}, "notes_on_the_results": {"warnings": ["Alone, the slab of IrF₃ has states deep in its gap, as a face that isn't fully reconstructed does. Its bare levels, the dipole and the work may therefore be far from a real surface's, and so may the line-up where the crystals hardly bond."]}, "run_times": ["structure search with the learned potential PET-MAD and D3 (96 atoms): 220 s on 16 vCPUs (AMD EPYC).", "r²SCAN+rVV10 potentials and edges of a bulk crystal in our DFT code, 2 runs (4 to 8 atoms): 4 to 5 s each on 16 vCPUs (AMD EPYC).", "HSE06 band edges of a bulk crystal in our DFT code, 2 runs (4 to 8 atoms): 8 to 9 s each on 16 vCPUs (AMD EPYC, Intel Xeon).", "r²SCAN+rVV10 relaxation of a slab in our DFT code, 3 runs (48 to 96 atoms): 42 to 364 s each on 16 vCPUs (AMD EPYC).", "r²SCAN+rVV10 single point of a slab in our DFT code, 3 runs (48 to 96 atoms): 17 to 74 s each on 16 vCPUs (AMD EPYC, Intel Xeon)."]}